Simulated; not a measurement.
{"material": "I-42d AgInS₂(101) on P2₁/m Zn₃Mo₂O₉(001)", "family": "junctions of semiconductors and insulators", "design": {"substrate": "Zn3Mo2O9", "film": "AgInS2", "fit": 1}, "method": "One abrupt interface between two stoichiometric slabs in vacuum, at 0 K, with the film strained to the substrate. Indices are on the axes of each space group's standard setting. Each crystal was relaxed beforehand in r²SCAN+rVV10 in VASP. The learned potential PET-MAD ranked its faces and endings, and with D3 chose the arrangement, and but for magnetic metals and some other magnets set the film's thinning and inner displacements and each slab's far face, which DFT holds as they are. r²SCAN+rVV10 in our DFT code (PAW, 480 eV, dipole correction) relaxed up to 6 Å on each side of the interface, and the same atoms of each slab alone, for up to three pairs of endings. The values are those of the pair with the highest work of separation less the cost of its two cuts, which is the potential's less what the bare slabs gain in DFT. Band edges are those of the unstrained bulk crystals in HSE06, plus any spin–orbit shift from r²SCAN in VASP, lined up by the atoms' potentials in each slab's middle, and followed to the interface along any field there.", "check_against_measurements": {"summary": "The valence offsets were compared with published measurements on 103 pairs, whatever face was measured, and the conduction offsets on 40, many of them derived from measured gaps. They were 0.91 and 0.93 eV off (root mean square). Half of the valence offsets were within 0.38 eV, but 19 missed by over 1 eV, and the worst by 3.9 eV. Sorted afterwards, those with a face that is said to be made neutral by a partly filled plane, or with a warning of a field, did no better than predicting no change, and those with a gap of over 6 eV were about 1.2 eV off. The work and the dipole are unchecked. About a fifth of the library was added after this comparison: most of its magnets, ordered alloys and semimetals, every crystal of over 24 atoms, and those with Pr, Nd or a noble gas.", "properties": {"valence offset": {"bar": "missed, with a mean error in a change of 0.92 eV, against a bar of 0.35 and 1.76 for predicting no change", "least_change_taken_as_resolved": "0.95 eV"}, "conduction offset": {"bar": "missed, with a mean error in a change of 0.70 eV, against a bar of 0.35 and 1.42 for predicting no change", "least_change_taken_as_resolved": "0.95 eV"}}}, "known_limit": "Our DFT code often warns that a k-mesh, which is shifted off Γ, lacks the crystal's symmetry. For 107 bulk crystals with that warning, the HSE06 gaps were within 0.1 eV of VASP's. Its effect on the slabs is untested.", "warnings": ["Only those faces of Zn₃Mo₂O₉ that have small cells were tried, so it may have one of lower energy.", "Nothing tests how far the two crystals would react in time, or whether this interface could be grown. Other faces, endings or oxygen contents can give very different values."], "caution": "Some of these results are doubtful; see the notes after them.", "substrate": {"formula": "Zn3Mo2O9", "space_group": "P2_1/m", "lattice_lengths_A": [7.721, 7.091, 8.348], "face": "(001)", "cells_in_the_ending": 1, "outer_planes_before_relaxing": "O₂, Mo₂O at 1.9 Å, Zn₂O₄ at 2.4 Å, O at 2.8 Å (the cut goes through a plane of O₃, and leaves it partly filled, with O₂)", "on_the_relaxed_bare_face": "each element's outermost atom lies at a depth of 0.0 Å for O, 1.6 Å for Mo and 2.2 Å for Zn", "hse06_gap_eV": 4.4, "r2scan_rvv10_gap_without_spin_orbit_coupling_eV": 3.17, "spin_orbit_coupling_included": true, "bare_ionisation_energy_eV": 8.92, "bare_electron_affinity_eV": 4.52}, "film": {"formula": "AgInS2", "space_group": "I-42d", "lattice_lengths_A": [5.877, 5.877, 11.228], "face": "(101)", "cells_in_the_ending": 1, "outer_planes_before_relaxing": "S, In at 0.6 Å, S at 1.2 Å, In at 1.9 Å", "on_the_relaxed_bare_face": "each element's outermost atom lies at a depth of 0.0 Å for S, 1.2 Å for In and 3.1 Å for Ag", "note": "The lattice lengths are the unstrained crystal's, and the bare levels the strained film's.", "hse06_gap_eV": 1.45, "r2scan_rvv10_gap_without_spin_orbit_coupling_eV": 0.78, "spin_orbit_coupling_included": true, "bare_ionisation_energy_eV": 6.4, "bare_electron_affinity_eV": 4.95}, "fit": "3 cells of AgInS₂(101) on 2 of Zn₃Mo₂O₉(001), with [11-1] along [010], in 109.5 Å² and 288 atoms; the film is strained by +1.9% and −3.8% in the plane and +1.7% along its normal", "values": {"valence_offset_eV": 1.95, "conduction_offset_eV": -1.0, "work_of_separation_J_per_m2": 0.65, "shortest_distance_across_A": 2.11, "interface_dipole_eV": -0.57, "alignment": "straddling (type I), with the lower conduction edge in AgInS₂ and the higher valence edge in AgInS₂"}, "standard_errors": {}, "definitions": {"valence_offset_eV": "The film's valence edge less the substrate's.", "conduction_offset_eV": "The film's conduction edge less the substrate's.", "work_of_separation_J_per_m2": "The energy to part the interface into two relaxed slabs, with the film still strained.", "shortest_distance_across_A": "The shortest distance between an atom of the substrate and one of the film.", "interface_dipole_eV": "How far joining raises the film's levels against the substrate's, from where a common vacuum level puts them."}, "search": ["the learned potential PET-MAD, with D3's dispersion, relaxed 96 placings of 6 pairs of endings, and has a work of separation of 0.62 J/m² for this one", "Zn₃Mo₂O₉ ends, before relaxing and in one cell of its face, in O₂, Mo₂O at 1.9 Å, Zn₂O₄ at 2.4 Å, O at 2.8 Å (the cut goes through a plane of O₃, and leaves it partly filled, with O₂)", "AgInS₂ ends, before relaxing and in one cell of its face, in S, In at 0.6 Å, S at 1.2 Å, In at 1.9 Å"], "other_endings": ["in the same DFT with Zn₃Mo₂O₉ ending in O, Zn₂O₄ at 0.4 Å, Mo₂O at 0.9 Å, O₂ at 2.4 Å, which ranks 0.04 J/m² behind: valence offset +1.70 eV, conduction offset −1.25 eV, dipole +0.58 eV and work of separation 0.64 J/m², with a bare ionisation energy of 7.53 eV for Zn₃Mo₂O₉ and In–O nearest across (its joined cell's furthest atom, of O, moved 1.21 Å; less sure, for a field in a slab and a rearranged joined cell)", "in the same DFT with Zn₃Mo₂O₉ ending in Zn₂O₂, O at 1.2 Å, Zn₂O₄ at 1.6 Å, Mo₂O at 2.1 Å, which ranks 0.18 J/m² behind: valence offset +1.53 eV, conduction offset −1.42 eV, dipole +0.63 eV and work of separation 0.50 J/m², with a bare ionisation energy of 7.30 eV for Zn₃Mo₂O₉ and In–O nearest across (its joined cell's furthest atom, of In, moved 1.33 Å; less sure, for a field in a slab and a rearranged joined cell)"], "bonding": "shortest distance across 2.11 Å (In–O, the film's atom first); contacts within 1.17 times their covalent radii and 0.7 Å of both atoms' shortest: In–O 4.6 per nm² at 2.11–2.27 Å, S–Zn 1.8 per nm² at 2.36 Å, S–Mo 2.7 per nm² at 2.66–2.91 Å", "structure": {"cell_A": [[7.091, 0.0, 0.0], [0.0, 15.443, 0.0], [0.0, 0.0, 61.44]], "symbols": "O O Mo Mo O Zn O O Zn O O O O Zn Zn O O O O Zn O O Zn O Mo Mo O O O O Mo Mo O Zn O O Zn O O O O Zn Zn O O O O Zn O O Zn O Mo Mo O O O O Mo Mo O Zn O O Zn O O O O Zn Zn O O O O Zn O O Zn O Mo Mo O O O O Mo Mo O Zn O O Zn O O O O Zn Zn O O O O Zn O O Zn O Mo Mo O O O O Mo Mo O Zn O O Zn O O O O Zn Zn O O O O Zn O O Zn O Mo Mo O O O O Mo Mo O Zn O O Zn O O O O Zn Zn O O O O Zn O O Zn O Mo Mo O O Ag S Ag S In S In S Ag S Ag S In S In S Ag S Ag S In S In S Ag S Ag S In S In S Ag S Ag S In S In S Ag S Ag S In S In S Ag S Ag S In S In S Ag S Ag S In S In S Ag S Ag S In S In S Ag S Ag S In S In S Ag S Ag S In S In S Ag S Ag S In S In S Ag S Ag S In S In S Ag S Ag S In S In S Ag S Ag S In S In S", "substrate_atoms": 168, "positions_from_the_learned_potential_A": [[5.31, 1.8, 6.87], [1.77, 5.27, 6.81], [5.32, 2.44, 8.43], [1.77, 5.64, 8.45], [5.32, 4.23, 8.31], [5.32, 5.95, 9.02], [0.24, 6.54, 8.85], [3.31, 6.54, 8.85], [1.77, 2.27, 9.49], [6.84, 1.85, 9.24], [3.8, 1.86, 9.25], [1.77, 4.13, 9.38], [5.32, 7.03, 10.62], [3.56, 0.11, 10.55], [7.08, 0.11, 10.55], [1.77, 0.82, 10.75], [5.32, 3.94, 11.82], [0.35, 6.16, 12.12], [3.2, 6.16, 12.12], [5.32, 5.87, 12.18], [6.75, 1.48, 12.3], [3.89, 1.47, 12.31], [1.77, 1.75, 12.45], [1.77, 3.69, 12.58], [5.32, 2.43, 12.74], [1.77, 5.43, 12.87], [5.32, 6.0, 14.11], [1.77, 1.16, 14.26], [5.32, 2.8, 14.46], [1.77, 5.68, 14.61], [5.32, 6.25, 15.85], [1.77, 1.53, 15.98], [5.32, 0.27, 16.14], [5.32, 2.19, 16.31], [0.34, 2.49, 16.42], [3.21, 2.49, 16.42], [1.77, 5.82, 16.55], [6.75, 5.5, 16.59], [3.89, 5.5, 16.59], [1.77, 0.02, 16.89], [5.32, 3.13, 18.02], [3.55, 3.89, 18.07], [0.0, 3.89, 18.07], [1.77, 4.66, 18.12], [5.32, 0.04, 19.25], [0.34, 2.29, 19.55], [3.2, 2.29, 19.55], [5.32, 1.97, 19.59], [6.75, 5.3, 19.72], [3.89, 5.3, 19.72], [1.77, 5.59, 19.82], [1.77, 7.52, 20.0], [5.32, 6.25, 20.16], [1.77, 1.53, 20.29], [5.32, 2.1, 21.53], [1.77, 4.99, 21.68], [5.32, 6.62, 21.87], [1.77, 1.79, 22.03], [5.32, 2.36, 23.26], [1.77, 5.36, 23.4], [5.27, 4.08, 23.67], [5.31, 6.04, 23.7], [0.32, 6.33, 23.77], [3.19, 6.33, 23.86], [1.78, 1.94, 23.98], [6.75, 1.62, 24.02], [3.89, 1.55, 23.91], [1.78, 3.85, 24.3], [5.3, 6.9, 25.49], [3.63, 0.03, 25.35], [0.02, 15.42, 25.33], [1.82, 0.67, 25.44], [5.81, 3.75, 27.36], [0.5, 5.79, 26.48], [3.29, 5.66, 26.95], [5.27, 5.39, 26.68], [6.71, 1.12, 27.19], [4.02, 1.66, 26.7], [1.64, 1.26, 27.31], [1.64, 3.2, 27.15], [5.31, 2.06, 27.79], [1.73, 4.93, 27.43], [4.84, 0.86, 29.15], [1.23, 5.32, 29.08], [5.31, 9.53, 6.87], [1.77, 12.99, 6.81], [5.32, 10.17, 8.43], [1.77, 13.36, 8.45], [5.32, 11.95, 8.31], [5.32, 13.67, 9.02], [0.24, 14.26, 8.85], [3.31, 14.26, 8.85], [1.77, 9.99, 9.49], [6.84, 9.58, 9.24], [3.8, 9.58, 9.25], [1.77, 11.85, 9.38], [5.32, 14.75, 10.62], [3.56, 7.83, 10.55], [7.08, 7.83, 10.55], [1.77, 8.54, 10.75], [5.32, 11.66, 11.82], [0.35, 13.89, 12.12], [3.2, 13.88, 12.12], [5.32, 13.59, 12.18], [6.75, 9.2, 12.3], [3.89, 9.19, 12.31], [1.77, 9.48, 12.45], [1.77, 11.42, 12.58], [5.32, 10.15, 12.74], [1.77, 13.15, 12.87], [5.32, 13.72, 14.11], [1.77, 8.89, 14.26], [5.32, 10.52, 14.46], [1.77, 13.4, 14.61], [5.32, 13.97, 15.85], [1.77, 9.25, 15.98], [5.32, 7.99, 16.14], [5.32, 9.92, 16.31], [0.34, 10.21, 16.42], [3.21, 10.21, 16.42], [1.77, 13.54, 16.55], [6.75, 13.22, 16.59], [3.89, 13.22, 16.59], [1.77, 7.74, 16.89], [5.32, 10.85, 18.02], [3.55, 11.62, 18.07], [0.0, 11.62, 18.07], [1.77, 12.38, 18.12], [5.32, 7.77, 19.25], [0.34, 10.01, 19.55], [3.2, 10.01, 19.55], [5.32, 9.69, 19.59], [6.75, 13.02, 19.72], [3.89, 13.02, 19.72], [1.77, 13.32, 19.82], [1.77, 15.24, 20.0], [5.32, 13.98, 20.16], [1.77, 9.26, 20.29], [5.32, 9.83, 21.53], [1.77, 12.71, 21.68], [5.32, 14.34, 21.87], [1.77, 9.51, 22.03], [5.32, 10.08, 23.26], [1.77, 13.08, 23.4], [5.31, 11.8, 23.57], [5.32, 13.71, 23.72], [0.32, 14.05, 23.75], [3.23, 14.01, 23.85], [1.74, 9.64, 23.98], [6.73, 9.32, 24.03], [3.88, 9.32, 23.98], [1.74, 11.57, 24.3], [5.35, 14.62, 25.47], [3.55, 7.77, 25.47], [0.05, 7.63, 25.53], [1.78, 8.54, 25.62], [5.66, 11.64, 26.68], [0.76, 13.8, 26.6], [3.49, 13.46, 27.14], [5.53, 13.57, 27.1], [6.78, 9.04, 27.16], [3.89, 9.35, 26.93], [1.75, 9.62, 27.33], [1.64, 11.6, 27.91], [5.39, 10.1, 27.48], [1.9, 13.38, 27.86], [5.23, 10.37, 29.21], [2.06, 15.24, 28.61], [6.2, 3.19, 54.01], [2.1, 0.23, 54.63], [1.62, 4.5, 53.32], [3.43, 6.32, 52.86], [1.17, 0.8, 52.45], [2.35, 2.85, 51.65], [4.7, 2.4, 50.98], [5.87, 4.49, 50.42], [1.14, 3.94, 49.71], [2.36, 6.07, 49.02], [4.76, 5.55, 48.39], [1.29, 2.47, 47.63], [3.64, 1.96, 47.05], [4.88, 3.99, 46.38], [0.12, 3.5, 45.71], [3.67, 0.43, 45.11], [3.68, 5.04, 44.41], [0.17, 2.03, 43.72], [2.57, 1.51, 43.1], [3.83, 3.58, 42.34], [6.18, 3.07, 41.76], [2.7, 15.39, 41.09], [2.66, 4.6, 40.42], [3.85, 6.68, 39.82], [1.5, 1.0, 39.12], [2.71, 3.14, 38.43], [5.12, 2.61, 37.8], [1.65, 14.98, 37.05], [1.63, 4.17, 36.46], [2.88, 6.2, 35.79], [5.21, 5.71, 35.13], [1.69, 2.64, 34.55], [4.08, 2.24, 33.79], [5.43, 4.25, 33.15], [0.73, 3.56, 32.32], [4.02, 0.36, 32.1], [4.17, 5.14, 31.19], [0.51, 2.16, 30.3], [2.82, 1.17, 30.14], [3.77, 3.47, 29.47], [3.83, 8.34, 54.01], [6.83, 5.37, 54.63], [6.35, 9.65, 53.32], [1.06, 11.47, 52.86], [5.9, 5.95, 52.45], [7.08, 7.99, 51.65], [2.34, 7.55, 50.98], [3.51, 9.64, 50.42], [5.87, 9.09, 49.71], [7.08, 11.22, 49.02], [2.4, 10.69, 48.39], [6.02, 7.62, 47.63], [1.28, 7.11, 47.05], [2.52, 9.13, 46.38], [4.85, 8.64, 45.71], [1.31, 5.58, 45.11], [1.32, 10.19, 44.41], [4.9, 7.18, 43.72], [0.21, 6.65, 43.1], [1.47, 8.73, 42.34], [3.82, 8.22, 41.76], [0.33, 5.09, 41.09], [0.3, 9.75, 40.42], [1.49, 11.83, 39.82], [6.23, 6.15, 39.12], [0.35, 8.29, 38.43], [2.75, 7.76, 37.8], [6.37, 4.69, 37.05], [6.36, 9.32, 36.46], [0.51, 11.35, 35.79], [2.84, 10.86, 35.13], [6.3, 7.84, 34.49], [1.66, 7.6, 34.04], [2.97, 9.51, 33.06], [5.22, 8.57, 32.2], [1.98, 5.8, 32.2], [1.7, 10.51, 31.15], [5.37, 7.09, 30.2], [0.69, 6.84, 30.41], [2.03, 8.72, 29.52], [1.47, 13.49, 54.01], [4.47, 10.52, 54.63], [3.98, 14.8, 53.32], [5.79, 1.17, 52.86], [3.53, 11.1, 52.45], [4.72, 13.14, 51.65], [7.07, 12.7, 50.98], [1.14, 14.79, 50.42], [3.51, 14.23, 49.71], [4.72, 0.92, 49.02], [0.03, 0.4, 48.39], [3.65, 12.77, 47.63], [6.0, 12.26, 47.05], [0.16, 14.28, 46.38], [2.49, 13.79, 45.71], [6.04, 10.72, 45.11], [6.05, 15.34, 44.41], [2.53, 12.33, 43.72], [4.94, 11.8, 43.1], [6.2, 13.87, 42.34], [1.45, 13.36, 41.76], [5.06, 10.24, 41.09], [5.03, 14.9, 40.42], [6.21, 1.54, 39.82], [3.86, 11.3, 39.12], [5.08, 13.43, 38.43], [0.39, 12.91, 37.8], [4.01, 9.83, 37.05], [3.99, 14.47, 36.46], [5.24, 1.05, 35.79], [0.48, 0.56, 35.13], [4.11, 12.89, 34.58], [6.6, 12.71, 33.94], [0.34, 14.8, 32.97], [2.56, 13.77, 32.85], [6.55, 10.81, 32.18], [6.15, 0.28, 30.84], [2.82, 12.64, 30.53], [5.2, 11.99, 30.55], [6.48, 13.67, 29.3]], "relaxed_positions_A": [[5.31, 1.8, 6.87], [1.77, 5.27, 6.81], [5.32, 2.44, 8.43], [1.77, 5.64, 8.45], [5.32, 4.23, 8.31], [5.32, 5.95, 9.02], [0.24, 6.54, 8.85], [3.31, 6.54, 8.85], [1.77, 2.27, 9.49], [6.84, 1.85, 9.24], [3.8, 1.86, 9.25], [1.77, 4.13, 9.38], [5.32, 7.03, 10.62], [3.56, 0.11, 10.55], [7.08, 0.11, 10.55], [1.77, 0.82, 10.75], [5.32, 3.94, 11.82], [0.35, 6.16, 12.12], [3.2, 6.16, 12.12], [5.32, 5.87, 12.18], [6.75, 1.48, 12.3], [3.89, 1.47, 12.31], [1.77, 1.75, 12.45], [1.77, 3.69, 12.58], [5.32, 2.43, 12.74], [1.77, 5.43, 12.87], [5.32, 6.0, 14.11], [1.77, 1.16, 14.26], [5.32, 2.8, 14.46], [1.77, 5.68, 14.61], [5.32, 6.25, 15.85], [1.77, 1.53, 15.98], [5.32, 0.27, 16.14], [5.32, 2.19, 16.31], [0.34, 2.49, 16.42], [3.21, 2.49, 16.42], [1.77, 5.82, 16.55], [6.75, 5.5, 16.59], [3.89, 5.5, 16.59], [1.77, 0.02, 16.89], [5.32, 3.13, 18.02], [3.55, 3.89, 18.07], [0.0, 3.89, 18.07], [1.77, 4.66, 18.12], [5.32, 0.04, 19.25], [0.34, 2.29, 19.55], [3.2, 2.29, 19.55], [5.32, 1.97, 19.59], [6.75, 5.3, 19.72], [3.89, 5.3, 19.72], [1.77, 5.59, 19.82], [1.77, 7.52, 20.0], [5.32, 6.25, 20.16], [1.77, 1.53, 20.29], [5.32, 2.1, 21.53], [1.77, 4.99, 21.68], [5.32, 6.62, 21.87], [1.77, 1.79, 22.03], [5.32, 2.36, 23.26], [1.77, 5.36, 23.4], [5.26, 4.08, 23.65], [5.31, 6.04, 23.71], [0.33, 6.33, 23.75], [3.19, 6.33, 23.86], [1.79, 1.94, 23.99], [6.75, 1.61, 24.01], [3.89, 1.54, 23.9], [1.78, 3.85, 24.3], [5.31, 6.9, 25.48], [3.63, 0.03, 25.39], [0.02, 15.43, 25.36], [1.82, 0.68, 25.47], [5.81, 3.77, 27.36], [0.51, 5.79, 26.45], [3.29, 5.73, 26.93], [5.28, 5.42, 26.71], [6.71, 1.13, 27.17], [4.03, 1.7, 26.68], [1.62, 1.28, 27.34], [1.67, 3.21, 27.13], [5.31, 2.07, 27.79], [1.74, 4.94, 27.41], [4.85, 0.87, 29.13], [1.24, 5.34, 29.05], [5.31, 9.53, 6.87], [1.77, 12.99, 6.81], [5.32, 10.17, 8.43], [1.77, 13.36, 8.45], [5.32, 11.95, 8.31], [5.32, 13.67, 9.02], [0.24, 14.26, 8.85], [3.31, 14.26, 8.85], [1.77, 9.99, 9.49], [6.84, 9.58, 9.24], [3.8, 9.58, 9.25], [1.77, 11.85, 9.38], [5.32, 14.75, 10.62], [3.56, 7.83, 10.55], [7.08, 7.83, 10.55], [1.77, 8.54, 10.75], [5.32, 11.66, 11.82], [0.35, 13.89, 12.12], [3.2, 13.88, 12.12], [5.32, 13.59, 12.18], [6.75, 9.2, 12.3], [3.89, 9.19, 12.31], [1.77, 9.48, 12.45], [1.77, 11.42, 12.58], [5.32, 10.15, 12.74], [1.77, 13.15, 12.87], [5.32, 13.72, 14.11], [1.77, 8.89, 14.26], [5.32, 10.52, 14.46], [1.77, 13.4, 14.61], [5.32, 13.97, 15.85], [1.77, 9.25, 15.98], [5.32, 7.99, 16.14], [5.32, 9.92, 16.31], [0.34, 10.21, 16.42], [3.21, 10.21, 16.42], [1.77, 13.54, 16.55], [6.75, 13.22, 16.59], [3.89, 13.22, 16.59], [1.77, 7.74, 16.89], [5.32, 10.85, 18.02], [3.55, 11.62, 18.07], [0.0, 11.62, 18.07], [1.77, 12.38, 18.12], [5.32, 7.77, 19.25], [0.34, 10.01, 19.55], [3.2, 10.01, 19.55], [5.32, 9.69, 19.59], [6.75, 13.02, 19.72], [3.89, 13.02, 19.72], [1.77, 13.32, 19.82], [1.77, 15.24, 20.0], [5.32, 13.98, 20.16], [1.77, 9.26, 20.29], [5.32, 9.83, 21.53], [1.77, 12.71, 21.68], [5.32, 14.34, 21.87], [1.77, 9.51, 22.03], [5.32, 10.08, 23.26], [1.77, 13.08, 23.4], [5.31, 11.81, 23.56], [5.32, 13.72, 23.73], [0.33, 14.05, 23.75], [3.22, 14.01, 23.85], [1.76, 9.63, 23.99], [6.73, 9.32, 24.03], [3.88, 9.32, 23.97], [1.74, 11.57, 24.3], [5.35, 14.63, 25.47], [3.54, 7.73, 25.53], [0.05, 7.64, 25.54], [1.78, 8.53, 25.61], [5.63, 11.65, 26.65], [0.75, 13.81, 26.62], [3.49, 13.52, 27.1], [5.54, 13.58, 27.12], [6.78, 9.05, 27.14], [3.89, 9.34, 26.9], [1.76, 9.62, 27.33], [1.69, 11.6, 27.85], [5.38, 10.11, 27.45], [1.92, 13.38, 27.85], [5.22, 10.41, 29.18], [2.06, 15.24, 28.6], [6.2, 3.19, 54.0], [2.1, 0.22, 54.63], [1.62, 4.5, 53.31], [3.43, 6.32, 52.86], [1.17, 0.8, 52.45], [2.35, 2.85, 51.64], [4.7, 2.4, 50.98], [5.87, 4.49, 50.42], [1.14, 3.94, 49.7], [2.35, 6.07, 49.01], [4.76, 5.54, 48.39], [1.29, 2.47, 47.63], [3.64, 1.96, 47.05], [4.88, 3.98, 46.38], [0.12, 3.49, 45.71], [3.67, 0.43, 45.11], [3.68, 5.04, 44.41], [0.17, 2.03, 43.72], [2.57, 1.5, 43.1], [3.83, 3.58, 42.34], [6.18, 3.07, 41.75], [2.7, 15.39, 41.08], [2.66, 4.6, 40.42], [3.85, 6.68, 39.82], [1.5, 1.0, 39.12], [2.71, 3.14, 38.43], [5.11, 2.61, 37.8], [1.64, 14.98, 37.04], [1.63, 4.17, 36.46], [2.87, 6.2, 35.79], [5.2, 5.71, 35.12], [1.66, 2.64, 34.53], [4.06, 2.24, 33.85], [5.39, 4.24, 33.13], [0.67, 3.54, 32.33], [4.03, 0.4, 32.1], [4.17, 5.16, 31.19], [0.52, 2.17, 30.27], [2.83, 1.18, 30.13], [3.75, 3.49, 29.42], [3.83, 8.34, 54.0], [6.83, 5.37, 54.63], [6.35, 9.65, 53.31], [1.06, 11.46, 52.86], [5.89, 5.95, 52.45], [7.08, 7.99, 51.64], [2.34, 7.55, 50.98], [3.51, 9.64, 50.42], [5.87, 9.08, 49.7], [7.08, 11.22, 49.01], [2.39, 10.69, 48.39], [6.02, 7.62, 47.63], [1.27, 7.11, 47.05], [2.52, 9.13, 46.38], [4.85, 8.64, 45.71], [1.31, 5.58, 45.11], [1.32, 10.19, 44.41], [4.9, 7.18, 43.72], [0.21, 6.65, 43.1], [1.47, 8.72, 42.34], [3.82, 8.21, 41.75], [0.33, 5.09, 41.08], [0.3, 9.75, 40.42], [1.48, 11.83, 39.82], [6.22, 6.15, 39.12], [0.35, 8.28, 38.43], [2.75, 7.76, 37.8], [6.37, 4.68, 37.04], [6.36, 9.32, 36.46], [0.51, 11.35, 35.79], [2.84, 10.86, 35.12], [6.32, 7.83, 34.48], [1.68, 7.57, 34.01], [2.97, 9.52, 33.04], [5.22, 8.53, 32.22], [1.95, 5.76, 32.17], [1.69, 10.52, 31.14], [5.35, 7.1, 30.16], [0.67, 6.85, 30.41], [2.04, 8.71, 29.5], [1.47, 13.49, 54.0], [4.47, 10.52, 54.63], [3.98, 14.8, 53.31], [5.79, 1.17, 52.86], [3.53, 11.1, 52.45], [4.71, 13.14, 51.64], [7.07, 12.7, 50.98], [1.14, 14.79, 50.42], [3.5, 14.23, 49.7], [4.72, 0.92, 49.01], [0.03, 0.4, 48.39], [3.65, 12.77, 47.63], [6.0, 12.26, 47.05], [0.15, 14.28, 46.38], [2.49, 13.79, 45.71], [6.03, 10.72, 45.11], [6.05, 15.34, 44.41], [2.53, 12.33, 43.72], [4.94, 11.8, 43.1], [6.19, 13.87, 42.34], [1.45, 13.36, 41.75], [5.06, 10.24, 41.08], [5.03, 14.9, 40.42], [6.21, 1.53, 39.82], [3.86, 11.3, 39.12], [5.07, 13.43, 38.43], [0.39, 12.91, 37.8], [4.01, 9.83, 37.04], [3.99, 14.47, 36.46], [5.24, 1.05, 35.79], [0.48, 0.56, 35.12], [4.07, 12.9, 34.55], [6.55, 12.67, 33.93], [0.31, 14.77, 32.97], [2.56, 13.81, 32.81], [6.53, 10.8, 32.14], [6.17, 0.28, 30.85], [2.81, 12.66, 30.48], [5.19, 12.02, 30.54], [6.49, 13.67, 29.28]], "largest_force_eV_per_A": 0.075}, "notes_on_the_results": {"warnings": ["Zn₃Mo₂O₉'s bare levels, and so the dipole, are those of its partly filled plane, and may be far from a real surface's. So may the line-up, where the crystals hardly bond.", "The slab of AgInS₂ carries a field, by which its levels are put 0.12 eV higher at the interface than in its middle. The values are less sure for that.", "The joined cell has rearranged, moving an atom of O in Zn₃Mo₂O₉ by 2.1 Å, and another search could end elsewhere."]}, "run_times": ["structure search with the learned potential PET-MAD and D3 (288 atoms): 1,851 s on 16 vCPUs (AMD EPYC).", "r²SCAN+rVV10 potentials and edges of a bulk crystal in our DFT code, 2 runs (8 to 28 atoms): 7 to 9 s each on 16 vCPUs (AMD EPYC).", "HSE06 band edges of a bulk crystal in our DFT code (28 atoms): 12 s on 60 vCPUs (AMD EPYC).", "HSE06 band edges of a bulk crystal in our DFT code (8 atoms): 20 s on 16 vCPUs (AMD EPYC).", "r²SCAN+rVV10 relaxation of a slab in our DFT code, 7 runs (120 to 288 atoms): 140 to 1,802 s each on 16 vCPUs (AMD EPYC, Intel Xeon).", "r²SCAN+rVV10 single point of a slab in our DFT code, 3 runs (288 atoms): 319 to 498 s each on 60 vCPUs (Intel Xeon).", "r²SCAN+rVV10 single point of a slab in our DFT code, 4 runs (120 to 168 atoms): 148 to 235 s each on 16 vCPUs (AMD EPYC, Intel Xeon)."]}